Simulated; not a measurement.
{"material": "R-3m AgScO₂(01-12) on F-43m AlSb(110)", "family": "junctions of semiconductors and insulators", "design": {"substrate": "AlSb", "film": "AgScO2", "fit": 1}, "method": "One abrupt interface between two stoichiometric slabs in vacuum, at 0 K, with the film strained to the substrate. Indices are on the axes of each space group's standard setting. Each crystal was relaxed beforehand in r²SCAN+rVV10 in VASP. The learned potential PET-MAD ranked its faces and endings, and with D3 chose the arrangement, and but for magnetic metals and some other magnets set the film's thinning and inner displacements and each slab's far face, which DFT holds as they are. r²SCAN+rVV10 in our DFT code (PAW, 480 eV, dipole correction) relaxed up to 6 Å on each side of the interface, and the same atoms of each slab alone, for up to three pairs of endings. The values are those of the pair with the highest work of separation less the cost of its two cuts, which is the potential's less what the bare slabs gain in DFT. Band edges are those of the unstrained bulk crystals in HSE06, plus any spin–orbit shift from r²SCAN in VASP, lined up by the atoms' potentials in each slab's middle, and followed to the interface along any field there.", "check_against_measurements": {"summary": "The valence offsets were compared with published measurements on 103 pairs, whatever face was measured, and the conduction offsets on 40, many of them derived from measured gaps. They were 0.91 and 0.93 eV off (root mean square). Half of the valence offsets were within 0.38 eV, but 19 missed by over 1 eV, and the worst by 3.9 eV. Sorted afterwards, those with a face that is said to be made neutral by a partly filled plane, or with a warning of a field, did no better than predicting no change, and those with a gap of over 6 eV were about 1.2 eV off. The work and the dipole are unchecked. About a fifth of the library was added after this comparison: most of its magnets, ordered alloys and semimetals, every crystal of over 24 atoms, and those with Pr, Nd or a noble gas.", "properties": {"valence offset": {"bar": "missed, with a mean error in a change of 0.92 eV, against a bar of 0.35 and 1.76 for predicting no change", "least_change_taken_as_resolved": "0.95 eV"}, "conduction offset": {"bar": "missed, with a mean error in a change of 0.70 eV, against a bar of 0.35 and 1.42 for predicting no change", "least_change_taken_as_resolved": "0.95 eV"}}}, "known_limit": "Our DFT code often warns that a k-mesh, which is shifted off Γ, lacks the crystal's symmetry. For 107 bulk crystals with that warning, the HSE06 gaps were within 0.1 eV of VASP's. Its effect on the slabs is untested.", "warnings": ["Nothing tests how far the two crystals would react in time, or whether this interface could be grown. Other faces, endings or oxygen contents can give very different values."], "caution": "Some of these results are doubtful; see the notes after them.", "substrate": {"formula": "AlSb", "space_group": "F-43m", "lattice_lengths_A": [6.165, 6.165, 6.165], "face": "(110)", "cells_in_the_ending": 1, "outer_planes_before_relaxing": "AlSb, AlSb at 2.2 Å", "on_the_relaxed_bare_face": "each element's outermost atom lies at a depth of 0.0 Å for Sb and 0.8 Å for Al", "hse06_gap_eV": 1.55, "r2scan_rvv10_gap_without_spin_orbit_coupling_eV": 1.45, "spin_orbit_coupling_included": true, "bare_ionisation_energy_eV": 5.07, "bare_electron_affinity_eV": 3.52}, "film": {"formula": "AgScO2", "space_group": "R-3m", "lattice_lengths_A": [3.199, 3.199, 18.572], "face": "(01-12)", "cells_in_the_ending": 1, "outer_planes_before_relaxing": "O, AgSc at 0.6 Å, O at 1.2 Å, O at 2.7 Å", "on_the_relaxed_bare_face": "each element's outermost atom lies at a depth of 0.0 Å for O, 0.6 Å for Ag and 0.6 Å for Sc", "note": "The lattice lengths are the unstrained crystal's, and the bare levels the strained film's.", "hse06_gap_eV": 3.52, "r2scan_rvv10_gap_without_spin_orbit_coupling_eV": 2.52, "spin_orbit_coupling_included": true, "bare_ionisation_energy_eV": 6.09, "bare_electron_affinity_eV": 2.57}, "fit": "4 cells of AgScO₂(01-12) on 3 of AlSb(110), with [2-1-10] along [001], in 80.6 Å² and 178 atoms; the film is strained by +1.2% and −3.6% in the plane and +0.7% along its normal", "values": {"valence_offset_eV": -1.92, "conduction_offset_eV": 0.05, "work_of_separation_J_per_m2": 0.82, "shortest_distance_across_A": 1.76, "interface_dipole_eV": -0.9, "alignment": "between types I and II, as the two conduction edges are nearly level"}, "standard_errors": {}, "definitions": {"valence_offset_eV": "The film's valence edge less the substrate's.", "conduction_offset_eV": "The film's conduction edge less the substrate's.", "work_of_separation_J_per_m2": "The energy to part the interface into two relaxed slabs, with the film still strained.", "shortest_distance_across_A": "The shortest distance between an atom of the substrate and one of the film.", "interface_dipole_eV": "How far joining raises the film's levels against the substrate's, from where a common vacuum level puts them."}, "search": ["the learned potential PET-MAD, with D3's dispersion, relaxed 32 placings, and has a work of separation of 0.88 J/m² for this one", "AlSb ends, before relaxing and in one cell of its face, in AlSb, AlSb at 2.2 Å", "AgScO₂ ends, before relaxing and in one cell of its face, in O, AgSc at 0.6 Å, O at 1.2 Å, O at 2.7 Å"], "other_endings": [], "bonding": "shortest distance across 1.76 Å (O–Al, the film's atom first); contacts within 1.17 times their covalent radii and 0.7 Å of both atoms' shortest: O–Al 2.5 per nm² at 1.76–1.83 Å, Ag–Sb 2.5 per nm² at 2.74–3.09 Å, Ag–Al 1.2 per nm² at 2.75 Å, Sc–Sb 2.5 per nm² at 3.03–3.36 Å", "structure": {"cell_A": [[0.0, 6.165, 0.0], [-13.078, 0.0, 0.0], [0.0, 0.0, 56.0]], "symbols": "Al Sb Al Sb Al Sb Al Sb Al Sb Al Sb Al Sb Al Sb Al Sb Al Sb Al Sb Al Sb Al Sb Al Sb Al Sb Al Sb Al Sb Al Sb Al Sb Al Sb Al Sb Al Sb Al Sb Al Sb Al Sb Al Sb Al Sb Al Sb Al Sb Al Sb Al Sb Al Sb Al Sb O Ag Sc O O Ag Sc O O Ag Sc O O Ag Sc O O Ag Sc O O Ag Sc O O Ag Sc O O Ag Sc O O Ag Sc O O Ag Sc O O Ag Sc O O Ag Sc O O Ag Sc O O Ag Sc O O Ag Sc O O Ag Sc O O Ag Sc O O Ag Sc O O Ag Sc O O Ag Sc O O Ag Sc O O Ag Sc O O Ag Sc O O Ag Sc O O Ag Sc O O Ag Sc O O Ag Sc O O Ag Sc O", "substrate_atoms": 66, "positions_from_the_learned_potential_A": [[-8.73, 0.49, 8.13], [-6.54, 1.73, 7.32], [-6.54, 3.06, 9.65], [-8.72, 4.61, 9.79], [-8.72, 0.02, 11.95], [-6.54, 1.57, 11.9], [-6.54, 3.08, 14.11], [-8.72, 4.62, 14.11], [-8.72, 0.0, 16.28], [-6.54, 1.54, 16.28], [-6.54, 3.08, 18.46], [-8.72, 4.62, 18.46], [-8.72, 0.0, 20.64], [-6.54, 1.54, 20.64], [-6.54, 3.08, 22.82], [-8.72, 4.62, 22.82], [-8.72, 0.09, 24.9], [-6.47, 1.51, 24.95], [-6.42, 3.14, 27.05], [-8.67, 4.49, 26.85], [-8.76, 0.35, 28.4], [-6.76, 1.75, 29.21], [-4.37, 0.49, 8.13], [-2.18, 1.73, 7.32], [-2.18, 3.06, 9.65], [-4.36, 4.61, 9.79], [-4.36, 0.02, 11.95], [-2.18, 1.57, 11.9], [-2.18, 3.08, 14.11], [-4.36, 4.62, 14.11], [-4.36, 0.0, 16.28], [-2.18, 1.54, 16.28], [-2.18, 3.08, 18.46], [-4.36, 4.62, 18.46], [-4.36, 0.0, 20.64], [-2.18, 1.54, 20.64], [-2.18, 3.08, 22.82], [-4.36, 4.62, 22.82], [-4.31, 6.1, 25.09], [-2.2, 1.59, 25.06], [-2.25, 3.0, 27.39], [-4.32, 4.71, 27.4], [-4.63, 0.24, 29.61], [-2.22, 1.54, 29.6], [-0.01, 0.49, 8.13], [-10.9, 1.73, 7.32], [-10.9, 3.06, 9.65], [-13.08, 4.61, 9.79], [-0.0, 0.02, 11.95], [-10.9, 1.57, 11.9], [-10.9, 3.08, 14.11], [-13.08, 4.62, 14.11], [0.0, 0.0, 16.28], [-10.9, 1.54, 16.28], [-10.9, 3.08, 18.46], [0.0, 4.62, 18.46], [-13.08, 0.0, 20.64], [-10.9, 1.54, 20.64], [-10.9, 3.08, 22.82], [-13.08, 4.62, 22.82], [-0.08, 6.12, 25.06], [-10.97, 1.52, 24.96], [-10.91, 3.14, 27.07], [-0.06, 4.57, 27.26], [-13.02, 0.09, 29.35], [-10.85, 1.61, 29.2], [-6.31, 5.98, 48.68], [-8.29, 5.98, 48.1], [-5.21, 4.44, 48.07], [-3.79, 5.98, 47.65], [-5.42, 4.44, 46.04], [-7.4, 4.43, 45.47], [-4.09, 5.98, 45.55], [-9.4, 4.44, 44.93], [-4.57, 5.97, 43.47], [-6.57, 5.99, 42.87], [-9.84, 4.45, 42.87], [-8.57, 6.01, 42.27], [-3.77, 4.43, 40.8], [-5.77, 4.45, 40.19], [-9.03, 5.99, 40.2], [-7.76, 4.46, 39.6], [-9.51, 2.89, 38.12], [-4.96, 5.99, 37.52], [-8.23, 4.45, 37.52], [-6.96, 6.01, 36.92], [-8.66, 4.46, 35.42], [-4.13, 4.44, 34.89], [-7.45, 6.02, 34.82], [-6.11, 4.5, 34.25], [-7.77, 2.94, 32.73], [-9.84, 2.97, 32.35], [-6.42, 4.45, 32.25], [-5.19, 5.96, 31.29], [-12.85, 5.98, 48.68], [-1.75, 5.98, 48.1], [-11.75, 4.44, 48.07], [-10.33, 5.98, 47.65], [-11.96, 4.44, 46.04], [-0.87, 4.43, 45.47], [-10.63, 5.98, 45.55], [-2.86, 4.44, 44.93], [-11.11, 5.97, 43.47], [-0.03, 5.99, 42.87], [-3.3, 4.45, 42.87], [-2.03, 6.01, 42.27], [-10.31, 4.43, 40.8], [-12.31, 4.45, 40.19], [-2.5, 5.99, 40.2], [-1.23, 4.46, 39.6], [-2.97, 2.89, 38.12], [-11.5, 5.99, 37.52], [-1.69, 4.45, 37.52], [-0.42, 6.01, 36.92], [-2.14, 4.42, 35.46], [-10.67, 4.44, 34.95], [-0.89, 5.98, 34.89], [-12.63, 4.46, 34.32], [-1.26, 2.92, 32.83], [-3.21, 2.89, 32.12], [-13.03, 4.39, 32.32], [-12.59, 5.85, 31.0], [-6.31, 2.9, 48.68], [-8.29, 2.9, 48.1], [-5.21, 1.36, 48.07], [-3.79, 2.9, 47.65], [-5.42, 1.36, 46.04], [-7.4, 1.35, 45.47], [-4.09, 2.9, 45.55], [-9.4, 1.36, 44.93], [-4.57, 2.89, 43.47], [-6.57, 2.91, 42.87], [-9.84, 1.36, 42.87], [-8.57, 2.92, 42.27], [-3.77, 1.35, 40.8], [-5.77, 1.36, 40.19], [-9.03, 2.91, 40.2], [-7.76, 1.38, 39.6], [-9.51, 5.97, 38.12], [-4.96, 2.91, 37.52], [-8.23, 1.36, 37.52], [-6.96, 2.92, 36.92], [-8.67, 1.39, 35.42], [-4.13, 1.37, 34.9], [-7.39, 2.93, 34.86], [-6.11, 1.37, 34.26], [-7.75, 6.03, 32.63], [-9.16, 0.56, 31.08], [-6.4, 1.44, 32.23], [-5.22, 2.96, 31.79], [-12.85, 2.9, 48.68], [-1.75, 2.9, 48.1], [-11.75, 1.36, 48.07], [-10.33, 2.9, 47.65], [-11.96, 1.36, 46.04], [-0.87, 1.35, 45.47], [-10.63, 2.9, 45.55], [-2.86, 1.36, 44.93], [-11.11, 2.89, 43.47], [-0.03, 2.91, 42.87], [-3.3, 1.36, 42.87], [-2.03, 2.92, 42.27], [-10.31, 1.35, 40.8], [-12.31, 1.36, 40.19], [-2.5, 2.91, 40.2], [-1.23, 1.38, 39.6], [-2.97, 5.97, 38.12], [-11.5, 2.91, 37.52], [-1.69, 1.36, 37.52], [-0.42, 2.92, 36.92], [-2.14, 1.38, 35.46], [-10.69, 1.38, 34.91], [-0.85, 2.89, 34.9], [-12.67, 1.32, 34.24], [-1.32, 5.95, 32.9], [-3.32, 5.92, 32.35], [-0.07, 1.36, 32.24], [-11.86, 2.86, 31.88]], "relaxed_positions_A": [[-8.73, 0.49, 8.13], [-6.54, 1.73, 7.32], [-6.54, 3.06, 9.65], [-8.72, 4.61, 9.79], [-8.72, 0.02, 11.95], [-6.54, 1.57, 11.9], [-6.54, 3.08, 14.11], [-8.72, 4.62, 14.11], [-8.72, 0.0, 16.28], [-6.54, 1.54, 16.28], [-6.54, 3.08, 18.46], [-8.72, 4.62, 18.46], [-8.72, 0.0, 20.64], [-6.54, 1.54, 20.64], [-6.54, 3.08, 22.82], [-8.72, 4.62, 22.82], [-8.71, 0.09, 24.89], [-6.46, 1.51, 24.95], [-6.4, 3.16, 27.01], [-8.65, 4.52, 26.89], [-8.76, 0.36, 28.48], [-6.76, 1.82, 29.22], [-4.37, 0.49, 8.13], [-2.18, 1.73, 7.32], [-2.18, 3.06, 9.65], [-4.36, 4.61, 9.79], [-4.36, 0.02, 11.95], [-2.18, 1.57, 11.9], [-2.18, 3.08, 14.11], [-4.36, 4.62, 14.11], [-4.36, 0.0, 16.28], [-2.18, 1.54, 16.28], [-2.18, 3.08, 18.46], [-4.36, 4.62, 18.46], [-4.36, 0.0, 20.64], [-2.18, 1.54, 20.64], [-2.18, 3.08, 22.82], [-4.36, 4.62, 22.82], [-4.29, 6.12, 25.07], [-2.18, 1.59, 25.07], [-2.22, 3.01, 27.38], [-4.31, 4.73, 27.4], [-4.66, 0.24, 29.59], [-2.23, 1.53, 29.6], [-0.01, 0.49, 8.13], [-10.9, 1.73, 7.32], [-10.9, 3.06, 9.65], [-13.08, 4.61, 9.79], [-0.0, 0.02, 11.95], [-10.9, 1.57, 11.9], [-10.9, 3.08, 14.11], [-13.08, 4.62, 14.11], [0.0, 0.0, 16.28], [-10.9, 1.54, 16.28], [-10.9, 3.08, 18.46], [0.0, 4.62, 18.46], [-13.08, 0.0, 20.64], [-10.9, 1.54, 20.64], [-10.9, 3.08, 22.82], [-13.08, 4.62, 22.82], [-0.06, 6.11, 25.06], [-10.96, 1.51, 24.97], [-10.87, 3.13, 27.06], [-0.02, 4.57, 27.29], [-12.98, 0.11, 29.34], [-10.84, 1.68, 29.28], [-6.28, 5.98, 48.68], [-8.25, 5.98, 48.1], [-5.17, 4.43, 48.07], [-3.75, 5.98, 47.65], [-5.38, 4.43, 46.05], [-7.37, 4.43, 45.47], [-4.06, 5.98, 45.55], [-9.36, 4.43, 44.94], [-4.53, 5.97, 43.48], [-6.53, 5.98, 42.87], [-9.8, 4.44, 42.88], [-8.53, 6.0, 42.28], [-3.73, 4.43, 40.8], [-5.73, 4.44, 40.2], [-9.0, 5.98, 40.2], [-7.73, 4.46, 39.6], [-9.47, 2.88, 38.13], [-4.93, 5.98, 37.53], [-8.2, 4.44, 37.53], [-6.92, 6.0, 36.93], [-8.66, 4.45, 35.45], [-4.11, 4.44, 34.85], [-7.46, 6.01, 34.8], [-6.11, 4.5, 34.25], [-7.79, 2.94, 32.75], [-9.86, 2.99, 32.32], [-6.44, 4.44, 32.23], [-5.24, 5.95, 31.26], [-12.81, 5.98, 48.68], [-1.72, 5.98, 48.1], [-11.71, 4.43, 48.07], [-10.29, 5.98, 47.65], [-11.92, 4.43, 46.05], [-0.83, 4.43, 45.47], [-10.6, 5.98, 45.55], [-2.82, 4.43, 44.94], [-11.07, 5.97, 43.48], [0.01, 5.98, 42.87], [-3.26, 4.44, 42.88], [-1.99, 6.0, 42.28], [-10.27, 4.43, 40.8], [-12.27, 4.44, 40.2], [-2.46, 5.98, 40.2], [-1.19, 4.46, 39.6], [-2.93, 2.88, 38.13], [-11.47, 5.98, 37.53], [-1.66, 4.44, 37.53], [-0.39, 6.0, 36.93], [-2.13, 4.42, 35.49], [-10.65, 4.44, 34.91], [-0.89, 5.98, 34.89], [-12.63, 4.47, 34.32], [-1.29, 2.93, 32.86], [-3.25, 2.88, 32.19], [-13.06, 4.4, 32.31], [-12.61, 5.87, 31.01], [-6.28, 2.89, 48.68], [-8.25, 2.89, 48.1], [-5.17, 1.35, 48.07], [-3.75, 2.89, 47.65], [-5.38, 1.35, 46.05], [-7.37, 1.35, 45.47], [-4.06, 2.89, 45.55], [-9.36, 1.35, 44.94], [-4.53, 2.88, 43.48], [-6.53, 2.9, 42.87], [-9.8, 1.36, 42.88], [-8.53, 2.92, 42.28], [-3.73, 1.34, 40.8], [-5.73, 1.36, 40.2], [-9.0, 2.9, 40.2], [-7.73, 1.38, 39.6], [-9.47, 5.97, 38.13], [-4.93, 2.9, 37.53], [-8.2, 1.36, 37.53], [-6.92, 2.92, 36.93], [-8.67, 1.39, 35.44], [-4.12, 1.37, 34.87], [-7.38, 2.92, 34.85], [-6.11, 1.36, 34.26], [-7.77, 6.01, 32.67], [-9.26, 0.48, 31.18], [-6.44, 1.42, 32.21], [-5.24, 2.94, 31.85], [-12.81, 2.89, 48.68], [-1.72, 2.89, 48.1], [-11.71, 1.35, 48.07], [-10.29, 2.89, 47.65], [-11.92, 1.35, 46.05], [-0.83, 1.35, 45.47], [-10.6, 2.89, 45.55], [-2.82, 1.35, 44.94], [-11.07, 2.88, 43.48], [0.01, 2.9, 42.87], [-3.26, 1.36, 42.88], [-1.99, 2.92, 42.28], [-10.27, 1.34, 40.8], [-12.27, 1.36, 40.2], [-2.46, 2.9, 40.2], [-1.19, 1.38, 39.6], [-2.93, 5.97, 38.13], [-11.47, 2.9, 37.53], [-1.66, 1.36, 37.53], [-0.39, 2.92, 36.93], [-2.13, 1.38, 35.49], [-10.68, 1.38, 34.86], [-0.83, 2.89, 34.89], [-12.66, 1.32, 34.25], [-1.36, 5.95, 32.92], [-3.34, 5.91, 32.29], [-0.13, 1.36, 32.22], [-11.91, 2.85, 31.9]], "largest_force_eV_per_A": 0.045}, "notes_on_the_results": {"warnings": ["In the slab of AgScO₂, the elements' potentials have shifted from the bulk's by amounts that differ by 0.26 eV, and their mean places its edges.", "The joined cell has rearranged, moving an atom of Ag in AgScO₂ by 1.3 Å, and another search could end elsewhere.", "The crystals have begun to react or mix, and the values include that. These atoms have lost at least half of their shortest bonds to their own crystal, and are bonded to the other: 1 Ag of AgScO₂ (from O to Sb)."]}, "run_times": ["structure search with the learned potential PET-MAD and D3 (178 atoms): 354 s on 16 vCPUs (AMD EPYC).", "r²SCAN+rVV10 potentials and edges of a bulk crystal in our DFT code, 2 runs (2 to 4 atoms): 5 to 8 s each on 16 vCPUs (AMD EPYC).", "HSE06 band edges of a bulk crystal in our DFT code, 2 runs (2 to 4 atoms): 9 to 15 s each on 16 vCPUs (AMD EPYC).", "r²SCAN+rVV10 relaxation of a slab in our DFT code, 3 runs (66 to 178 atoms): 53 to 892 s each on 16 vCPUs (Intel Xeon).", "r²SCAN+rVV10 single point of a slab in our DFT code, 3 runs (66 to 178 atoms): 46 to 220 s each on 16 vCPUs (Intel Xeon)."]}